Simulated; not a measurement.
{"series": "Paramagnetic pairs with F on a site of O in θ-Al₂O₃, at the charge +1", "what_changes": "its partner (a small v is a vacancy)", "about": "These values are gathered from the members' own records, and the series may have further members that aren't given here. A pair of members is compared in the methods that have both. The methods disagree on it if two put it in opposite orders, each by more than any stated margin, and it's otherwise too close to tell if one is within that margin. Signs are counted likewise. A percentage is null where the mean size is within the margin. Agreement between methods doesn't show that they're right.", "quantities": [{"quantity": "the principal hyperfine coupling of ²⁷Al, for the shell and along the axis where it's largest in HSE06, in MHz", "methods_and_checks": ["These are calculated by DFT in VASP, in HSE06, a dielectric-dependent PBE0, r²SCAN and PBEsol, all at HSE06's static structure, with no spin–orbit coupling. Even in the hybrids, a small isotropic part can be off by tens of per cent or more for that reason, as each record's tests on radicals show. Each cell has one k-point. For the same spin density a coupling goes as 1/S. Against measured couplings, HSE06's median error in size was 7% for nuclei other than transition-metal guests' own, which passed our check, and 39% for those, which missed it: d³ and d⁵ ions were too small, and the d⁷ and d⁸ ions of Co, Ni and Cu too large."], "members": [{"member": "F_O, S = 1/2", "note": "on site 1 of O's 3 kinds (3 Al at a mean 1.83 Å in the crystal) and site 3 of O's 3 kinds (3 Al at a mean 1.79 Å in the crystal); never the lowest charge", "HSE06": 826.0, "DD-PBE0": 826.0, "r²SCAN": 808.0, "PBEsol": 816.0}, {"member": "H_i, S = 1/2", "note": "on site 1 of O's 3 kinds (3 Al at a mean 1.83 Å in the crystal); never the lowest charge", "HSE06": 74.5, "DD-PBE0": 71.8, "r²SCAN": 74.2, "PBEsol": 94.2}, {"member": "Mg_Al, S = 1/2", "note": "on site 1 of O's 3 kinds (3 Al at a mean 1.83 Å in the crystal) and site 2 of Al's 2 kinds (6 O at a mean 1.93 Å in the crystal)", "HSE06": -23.4, "DD-PBE0": -24.5, "r²SCAN": -19.8, "PBEsol": -14.4}, {"member": "N_O, S = 1/2", "note": "on site 1 of O's 3 kinds (3 Al at a mean 1.83 Å in the crystal) and site 3 of O's 3 kinds (3 Al at a mean 1.79 Å in the crystal)", "HSE06": -34.8, "DD-PBE0": -36.1, "r²SCAN": -36.2, "PBEsol": -31.7}], "agreement": {"margin": 1.0, "all methods": {"on_each_member's_sign": {"agree": 4, "disagree": 0}, "on_each_pair's_order": {"agree": 6, "disagree": 0}}, "DD-PBE0 against HSE06": {"on_each_member's_sign": {"agree": 4, "disagree": 0}, "on_each_pair's_order": {"agree": 6, "disagree": 0}, "mean_difference": -1.28, "mean_absolute_difference_as_percent_of_the_mean_size": 0.5, "mean_absolute_difference_in_changes_between_members_as_percent_of_their_mean_size": 0.3}, "r²SCAN against HSE06": {"on_each_member's_sign": {"agree": 4, "disagree": 0}, "on_each_pair's_order": {"agree": 6, "disagree": 0}, "mean_difference": -4.03, "mean_absolute_difference_as_percent_of_the_mean_size": 2.4, "mean_absolute_difference_in_changes_between_members_as_percent_of_their_mean_size": 2.5}, "PBEsol against HSE06": {"on_each_member's_sign": {"agree": 4, "disagree": 0}, "on_each_pair's_order": {"agree": 6, "disagree": 0}, "mean_difference": 5.45, "mean_absolute_difference_as_percent_of_the_mean_size": 4.4, "mean_absolute_difference_in_changes_between_members_as_percent_of_their_mean_size": 3.5}}}, {"quantity": "the principal hyperfine coupling of ¹⁷O, for the shell and along the axis where it's largest in HSE06, in MHz", "methods_and_checks": ["These are calculated by DFT in VASP, in HSE06, a dielectric-dependent PBE0, r²SCAN and PBEsol, all at HSE06's static structure, with no spin–orbit coupling. Even in the hybrids, a small isotropic part can be off by tens of per cent or more for that reason, as each record's tests on radicals show. Each cell has one k-point. For the same spin density a coupling goes as 1/S. Against measured couplings, HSE06's median error in size was 7% for nuclei other than transition-metal guests' own, which passed our check, and 39% for those, which missed it: d³ and d⁵ ions were too small, and the d⁷ and d⁸ ions of Co, Ni and Cu too large."], "members": [{"member": "F_O, S = 1/2", "note": "on site 1 of O's 3 kinds (3 Al at a mean 1.83 Å in the crystal) and site 3 of O's 3 kinds (3 Al at a mean 1.79 Å in the crystal); never the lowest charge", "HSE06": -81.2, "DD-PBE0": -81.4, "r²SCAN": -84.7, "PBEsol": -81.8}, {"member": "H_i, S = 1/2", "note": "on site 1 of O's 3 kinds (3 Al at a mean 1.83 Å in the crystal); never the lowest charge", "HSE06": -236.0, "DD-PBE0": -243.0, "r²SCAN": -245.0, "PBEsol": -211.0}, {"member": "Mg_Al, S = 1/2", "note": "on site 1 of O's 3 kinds (3 Al at a mean 1.83 Å in the crystal) and site 2 of Al's 2 kinds (6 O at a mean 1.93 Å in the crystal)", "HSE06": -293.0, "DD-PBE0": -318.0, "r²SCAN": -255.0, "PBEsol": -150.0}, {"member": "N_O, S = 1/2", "note": "on site 1 of O's 3 kinds (3 Al at a mean 1.83 Å in the crystal) and site 3 of O's 3 kinds (3 Al at a mean 1.79 Å in the crystal)", "HSE06": -41.5, "DD-PBE0": -40.8, "r²SCAN": -47.2, "PBEsol": -45.7}], "agreement": {"margin": 1.0, "all methods": {"on_each_member's_sign": {"agree": 4, "disagree": 0}, "on_each_pair's_order": {"agree": 5, "disagree": 1}}, "DD-PBE0 against HSE06": {"on_each_member's_sign": {"agree": 4, "disagree": 0}, "on_each_pair's_order": {"agree": 6, "disagree": 0}, "mean_difference": -7.88, "mean_absolute_difference_as_percent_of_the_mean_size": 5.0, "mean_absolute_difference_in_changes_between_members_as_percent_of_their_mean_size": 9.2}, "r²SCAN against HSE06": {"on_each_member's_sign": {"agree": 4, "disagree": 0}, "on_each_pair's_order": {"agree": 6, "disagree": 0}, "mean_difference": 4.95, "mean_absolute_difference_as_percent_of_the_mean_size": 8.6, "mean_absolute_difference_in_changes_between_members_as_percent_of_their_mean_size": 15.7}, "PBEsol against HSE06": {"on_each_member's_sign": {"agree": 4, "disagree": 0}, "on_each_pair's_order": {"agree": 5, "disagree": 1}, "mean_difference": 40.8, "mean_absolute_difference_as_percent_of_the_mean_size": 26.5, "mean_absolute_difference_in_changes_between_members_as_percent_of_their_mean_size": 51.4}}}]}